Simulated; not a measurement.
{"property": "how strain changes a point defect's energies", "host": "zinc-blende GaP", "formula": "GaP", "defect": "Si on a site of Ga paired with Si on a site of Ga", "symbol": "Si_Ga–Si_Ga", "method": "Plane-wave PAW DFT, in a supercell of 256 sites with one k-point away from Γ, Gaussian smearing of 0.01 eV and no symmetry, at 0 K and without vibrations, dispersion or spin–orbit coupling. Each charge starts from its own lowest site, structure and spin, which a search of many sites, rebonded shapes and random moves had found in r²SCAN and HSE06, without strain and with an older build. Other low shapes or spins were tried again here, and any that came lower was taken. HSE06 relaxed the atoms to 0.005 eV/Å without strain, and to 0.01 at each strain of the series. DD-r²SCAN and r²SCAN each moved the atoms again, without strain. Each method has its own lattice and elastic constants, and its cutoff's middle is 390 eV in HSE06, 450 eV in DD-r²SCAN and 450 eV in r²SCAN. DD-r²SCAN is a dielectric-dependent global hybrid on r²SCAN, whose 10.7% of exact exchange is the inverse of r²SCAN's optical permittivity. G₀W₀ gives only the slope of the host's gap, on r²SCAN's orbitals and lattice and among 6×6×6 k-points. Each relaxed cell was searched for lower electronic states, with an open shell's net spin held. A strained one starts from the unstrained structure and magnetic order, so another form may come lower under strain. Dipoles come from the stress less the perfect supercell's, averaged over the defect's own symmetry. Charged formation energies have Kumagai and Oba's correction, with r²SCAN's static permittivity and its slope in the strain. Their dipoles take the band edge's own slope, in place of the program's estimated offset.", "known_error": "Against measurements, and as a share of their mean size, HSE06 missed the volumes of 12 dopants in Si, Ge, GaAs and diamond by 20% on average, the pressure shifts of 16 levels in Si, Ge, GaAs and InP by 19%, and the traceless dipoles of 6 defects in Si and diamond by 26%, with every clear sign right. Most of those levels' shifts are largely the band's own. No other host was checked, and so no oxide or nitride.", "definitions": "Strain and stress are positive in tension. The conventional cell's a lies along x and its b in the plane of x and y, and tensors are listed as xx, yy, zz, yz, xz and xy. The elastic dipole is minus the formation energy's slope in the strain, with the atoms' chemical potentials fixed. The relaxation volume is that energy's slope in the pressure, where 1 Å³ is 6.24 meV/GPa. It's the crystal's change of volume at a fixed number of sites. An atom's listed neighbours are only its nearest, and may leave out bonds that are over about a tenth longer. A charged defect's values depend on where its electrons go, and have the Fermi level tied to the valence band's top unless they name the conduction band. Where a strain splits either edge, dipoles and slopes take its mean, while the series takes the highest valence state and the lowest conduction one. Under biaxial strain the crystal is a film on the named plane with a free face, and under uniaxial stress a bar along the named direction with free sides, both by linear elasticity. Slopes are for the printed orientation under each equivalent plane or direction. The series takes at each sign the one that lowers the energy most, as if the defect could turn. Each charge is oriented and turned by itself, so the difference of two charges' printed slopes needn't be a level's.", "notes": ["At the charge +2: In the search this pair lay above its separated parts at every Fermi level, so it isn't bound, and would last only while they can't move."], "host_crystal": {"space_group": "F-43m", "a_b_c_Å": {"HSE06": [5.465, 5.465, 5.465], "DD-r²SCAN": [5.444, 5.444, 5.444], "r²SCAN": [5.452, 5.452, 5.452]}, "volume_per_atom_Å3": {"HSE06": 20.4, "DD-r²SCAN": 20.17, "r²SCAN": 20.26}, "bulk_modulus_GPa": {"HSE06": 88, "DD-r²SCAN": 91, "r²SCAN": 88}, "elastic_constants_in_HSE06_GPa": {"C11": 142, "C12": 61, "C44": 72}, "band_gap_eV": {"HSE06": 2.27, "DD-r²SCAN": 2.35, "r²SCAN": 1.85}, "gap_under_pressure_meV_per_GPa": {"HSE06": -20.1, "DD-r²SCAN": -17.8, "r²SCAN": -19.1, "G₀W₀": -13.3}, "dipole_to_add_per_unit_charge_for_the_conduction_band_in_HSE06_eV": [-1.8, -1.8, -1.8, 0.0, 0.0, 0.0]}, "states": [{"charge": 2, "net_spin_μB": 0, "structure_in_HSE06": {"point_group_within_0.04_Å": "mm2", "in_words": "One Si has 4 P at 2.27 to 2.33 Å, and lies on a site of Ga, which in the perfect crystal has 4 neighbours at a mean 2.37 Å. A second has the same distances.", "nearest_atoms_Å": ["Si 1.36 0.00 1.36", "Si -1.36 0.00 -1.36", "P 2.69 1.29 0.05", "P -2.69 1.29 -0.05", "P 0.05 1.29 2.69", "P -0.05 1.29 -2.69", "P 2.66 -1.35 2.66", "P -2.66 -1.35 -2.67", "P 0.00 -1.31 0.00"]}, "Bader_charges_and_volumes_in_HSE06": "Si +2.02 e and 9.7 Å³; Si +2.02 e and 9.7 Å³; the perfect host's Ga +0.97 e and 14.6 Å³; the perfect host's P -0.97 e and 26.2 Å³", "elastic_dipole_eV": {"HSE06": [-3.1, -2.7, -3.1, 0.0, -0.1, 0.0], "DD-r²SCAN": [-2.8, -2.4, -2.8, 0.0, -0.1, 0.0], "r²SCAN": [-2.4, -2.1, -2.4, 0.0, -0.1, 0.0]}, "relaxation_volume_Å3": {"HSE06": -5.5, "DD-r²SCAN": -4.7, "r²SCAN": -4.2}, "relaxation_volume_with_the_Fermi_level_at_the_conduction_band_Å3": {"HSE06": -11.9, "DD-r²SCAN": -10.4, "r²SCAN": -10.3}, "slopes_of_the_formation_energy": {"meV_per_%_of_biaxial_strain": {"(0 0 1), (1 0 0)": {"HSE06": 32, "DD-r²SCAN": 28, "r²SCAN": 24}, "(0 1 0)": {"HSE06": 39, "DD-r²SCAN": 35, "r²SCAN": 31}}, "meV_per_%_of_strain_under_uniaxial_stress": {"[1 1 0], [1 -1 0], [0 1 1], [0 1 -1]": {"HSE06": 16, "DD-r²SCAN": 14, "r²SCAN": 12}, "[1 0 -1]": {"HSE06": 18, "DD-r²SCAN": 16, "r²SCAN": 14}, "[1 0 1]": {"HSE06": 20, "DD-r²SCAN": 18, "r²SCAN": 16}}}}, {"charge": 1, "net_spin_μB": 1, "structure_in_HSE06": {"point_group_within_0.04_Å": "mm2", "in_words": "One Si has 4 P at 2.28 to 2.31 Å, and lies on a site of Ga, which in the perfect crystal has 4 neighbours at a mean 2.37 Å. A second has the same distances. The largest moments, in μB, are 0.16 on Si, 0.15 on Si and 0.14 on P.", "nearest_atoms_Å": ["Si 0.00 1.42 1.42", "Si 0.00 -1.42 -1.42", "P -1.25 2.76 2.76", "P -1.25 -2.77 -2.77", "P 1.35 -0.08 -2.70", "P 1.35 -2.70 -0.08", "P 1.35 2.70 0.08", "P 1.35 0.08 2.70", "P -1.16 0.00 0.00"]}, "Bader_charges_and_volumes_in_HSE06": "Si +1.83 e and 10.8 Å³; Si +1.83 e and 10.7 Å³", "elastic_dipole_eV": {"HSE06": [-8.2, -1.3, -1.3, 6.4, 0.0, 0.0], "DD-r²SCAN": [-8.1, -0.8, -0.8, 6.6, 0.0, 0.0], "r²SCAN": [-7.7, -0.6, -0.6, 6.4, 0.0, 0.0]}, "relaxation_volume_Å3": {"HSE06": -6.6, "DD-r²SCAN": -5.8, "r²SCAN": -5.4}, "relaxation_volume_with_the_Fermi_level_at_the_conduction_band_Å3": {"HSE06": -9.8, "DD-r²SCAN": -8.6, "r²SCAN": -8.5}, "slopes_of_the_formation_energy": {"meV_per_%_of_biaxial_strain": {"(0 0 1), (0 1 0)": {"HSE06": 84, "DD-r²SCAN": 82, "r²SCAN": 77}, "(1 0 0)": {"HSE06": -44, "DD-r²SCAN": -52, "r²SCAN": -53}}, "meV_per_%_of_strain_under_uniaxial_stress": {"[1 1 0], [1 -1 0], [1 0 -1], [1 0 1]": {"HSE06": 41, "DD-r²SCAN": 40, "r²SCAN": 38}, "[0 1 1]": {"HSE06": -87, "DD-r²SCAN": -93, "r²SCAN": -91}, "[0 1 -1]": {"HSE06": 43, "DD-r²SCAN": 41, "r²SCAN": 39}}}}, {"charge": 0, "net_spin_μB": 0, "structure_in_HSE06": {"point_group_within_0.04_Å": "m", "in_words": "One Si has 3 P at 2.28 Å, 1 Si at 2.54 Å and 1 P at 2.57 Å, and lies 0.45 Å from a site of Ga, which in the perfect crystal has 4 neighbours at a mean 2.37 Å. One Si lies between the sites, with 3 P at 2.26 to 2.27 Å and 1 Si at 2.54 Å. A site of Ga, which in the perfect crystal has 4 neighbours at a mean 2.37 Å, is empty, with 1 P at 2.16 Å and 3 P at 2.36 to 2.44 Å from its middle.", "nearest_atoms_Å": ["Si 1.41 -0.03 1.41", "Si -0.37 0.29 -0.37", "P -2.29 -1.51 -2.29", "P 0.33 -1.74 0.34", "P -2.35 1.12 0.35", "P 0.35 1.12 -2.35", "P 3.05 1.12 0.32", "P 0.32 1.12 3.05", "P 2.92 -1.47 2.92"]}, "Bader_charges_and_volumes_in_HSE06": "Si +1.73 e and 10.4 Å³; Si +1.35 e and 12.4 Å³", "elastic_dipole_eV": {"HSE06": [-4.4, -1.4, -4.4, 2.6, 0.4, 2.6], "DD-r²SCAN": [-4.0, -0.7, -4.0, 2.5, 0.4, 2.5], "r²SCAN": [-3.9, -0.5, -3.9, 2.4, 0.3, 2.4]}, "relaxation_volume_Å3": {"HSE06": -6.2, "DD-r²SCAN": -5.1, "r²SCAN": -5.1}, "slopes_of_the_formation_energy": {"meV_per_%_of_biaxial_strain": {"(0 0 1), (1 0 0)": {"HSE06": 20, "DD-r²SCAN": 12, "r²SCAN": 11}, "(0 1 0)": {"HSE06": 77, "DD-r²SCAN": 75, "r²SCAN": 73}}, "meV_per_%_of_strain_under_uniaxial_stress": {"[1 1 0], [0 1 1]": {"HSE06": -17, "DD-r²SCAN": -19, "r²SCAN": -19}, "[1 -1 0], [0 1 -1]": {"HSE06": 36, "DD-r²SCAN": 31, "r²SCAN": 30}, "[1 0 -1]": {"HSE06": 42, "DD-r²SCAN": 40, "r²SCAN": 39}, "[1 0 1]": {"HSE06": 33, "DD-r²SCAN": 33, "r²SCAN": 33}}}}], "levels": [{"transition": "(+2/+1)", "above_the_valence_band_eV": {"HSE06": 1.71, "DD-r²SCAN": 1.7, "r²SCAN": 1.36}, "growth_of_its_distance_from_the_valence_band_meV_per_GPa": {"HSE06": -7, "DD-r²SCAN": -7, "r²SCAN": -7}, "growth_of_its_distance_from_the_conduction_band_meV_per_GPa": {"HSE06": -13, "DD-r²SCAN": -11, "r²SCAN": -12}}, {"transition": "(+1/0)", "above_the_valence_band_eV": {"HSE06": 2.01, "DD-r²SCAN": 2.06, "r²SCAN": 1.76}, "growth_of_its_distance_from_the_valence_band_meV_per_GPa": {"HSE06": 2, "DD-r²SCAN": 4, "r²SCAN": 2}, "growth_of_its_distance_from_the_conduction_band_meV_per_GPa": {"HSE06": -22, "DD-r²SCAN": -22, "r²SCAN": -21}}], "agreement_of_the_methods": "Each of the defect's volumes and slopes has 3 methods. Of the 25 that aren't close to zero, they agree on every sign, and their range is a median 16% of the largest size. They agree on the order of the charges' volumes.", "series_in_HSE06": {"hydrostatic_pressure": {"volume_change_%": [-1.5, 0.0, 1.5], "pressure_GPa": [1.36, 0.0, -1.27], "band_gap_eV": [2.246, 2.271, 2.295], "charge_+2": {"change_in_formation_energy_meV": [-47, 0, 45], "the_same_at_the_conduction_band_meV": [-96, 0, 93], "mean_distance_from_Si_to_its_4_nearest_P_Å": [2.28, 2.291, 2.301]}, "charge_+1": {"change_in_formation_energy_meV": [-56, 0, 53], "the_same_at_the_conduction_band_meV": [-81, 0, 77], "mean_distance_from_Si_to_its_4_nearest_P_Å": [2.282, 2.293, 2.304]}, "charge_0": {"change_in_formation_energy_meV": [-55, 0, 48], "mean_distance_from_Si_to_its_3_nearest_P_Å": [2.263, 2.272, 2.28]}, "(+2/+1)_above_the_valence_band_eV": [1.703, 1.713, 1.72], "(+1/0)_above_the_valence_band_eV": [2.016, 2.014, 2.009]}, "biaxial_strain_on_(0 0 1)_unless_another_is_named": {"strain_%": [-2.0, -1.0, 0.0, 1.0, 2.0], "stress_GPa": [-3.21, -1.55, 0.0, 1.46, 2.82], "volume_change_per_unit_strain": 1.14, "band_gap_eV": [2.046, 2.16, 2.271, 2.114, 1.959], "rise_of_the_valence_top_beyond_its_mean_slope_meV": [81, 38, 0, 71, 139], "what_spin–orbit_coupling_would_add_to_that_rise_meV": [0, 0, 0, -18, -24], "charge_+2": {"plane": ["(0 1 0)", "(0 1 0)", null, "(0 0 1)", "(0 0 1)"], "change_in_formation_energy_meV": [80, 36, 0, 172, 336], "the_same_at_the_conduction_band_meV": [-370, -185, 0, -141, -288], "mean_distance_from_Si_to_its_4_nearest_P_Å": [2.274, 2.282, 2.291, 2.298, 2.306]}, "charge_+1": {"plane": ["(0 0 1)", "(0 0 1)", null, "(1 0 0)", "(1 0 0)"], "change_in_formation_energy_meV": [-98, -48, 0, 28, 54], "the_same_at_the_conduction_band_meV": [-323, -159, 0, -129, -258], "mean_distance_from_Si_to_its_4_nearest_P_Å": [2.276, 2.284, 2.293, 2.301, 2.31]}, "charge_0": {"plane": ["(0 1 0)", "(0 1 0)", null, "(0 0 1)", "(0 0 1)"], "change_in_formation_energy_meV": [-172, -81, 0, 17, 27], "mean_distance_from_Si_to_its_3_nearest_P_Å": [2.258, 2.265, 2.272, 2.279, 2.284]}, "(+2/+1)_above_the_valence_band_eV": [1.535, 1.628, 1.713, 1.568, 1.431], "(+1/0)_above_the_valence_band_eV": [1.939, 1.981, 2.014, 2.003, 1.987], "notes": ["At +2%, (+1/0) lies in the conduction band, so the charge 0 isn't stable in the gap there, though the supercell holds it."]}, "uniaxial_stress_along_[1 1 0]_unless_another_is_named": {"strain_%": [-1.0, 0.0, 1.0], "stress_GPa": [-1.5, 0.0, 1.44], "volume_change_per_unit_strain": 0.56, "band_gap_eV": [2.175, 2.271, 2.183], "rise_of_the_valence_top_beyond_its_mean_slope_meV": [60, 0, 34], "what_spin–orbit_coupling_would_add_to_that_rise_meV": [-17, 0, -6], "charge_+2": {"direction": ["[1 0 1]", null, "[1 1 0]"], "change_in_formation_energy_meV": [99, 0, 83], "the_same_at_the_conduction_band_meV": [-93, 0, -93], "mean_distance_from_Si_to_its_4_nearest_P_Å": [2.286, 2.291, 2.294]}, "charge_+1": {"direction": ["[0 1 -1]", null, "[0 1 1]"], "change_in_formation_energy_meV": [16, 0, -52], "the_same_at_the_conduction_band_meV": [-80, 0, -140], "mean_distance_from_Si_to_its_4_nearest_P_Å": [2.29, 2.293, 2.298]}, "charge_0": {"direction": ["[1 0 -1]", null, "[1 1 0]"], "change_in_formation_energy_meV": [-44, 0, -21], "mean_distance_from_Si_to_its_3_nearest_P_Å": [2.266, 2.272, 2.277]}, "(+2/+1)_above_the_valence_band_eV": [1.629, 1.713, 1.578], "(+1/0)_above_the_valence_band_eV": [1.955, 2.014, 2.044]}}, "run_times": ["HSE06 relaxation and search for lower states of the perfect supercell, in the DFT code (256 atoms): 56 s on one H200.", "HSE06 relaxation and search for lower states, in the DFT code, 3 runs (256 atoms): 54 to 79 s each on one H100.", "HSE06 relaxations and searches for lower states under strain of the perfect supercell, in the DFT code, 8 runs (256 atoms): 92 to 179 s each on one H200.", "HSE06 relaxations and searches for lower states under strain of the perfect supercell, in the DFT code (256 atoms): 179 s on one H100.", "HSE06 relaxations and searches for lower states under strain, in the DFT code, 3 runs (256 atoms): 391 to 427 s each on one H100.", "r²SCAN relaxation and search for lower states of the perfect supercell, in the DFT code (256 atoms): 176 s on 32 vCPUs (AMD EPYC).", "r²SCAN relaxation, in the DFT code, 2 runs (256 atoms): 466 to 1,416 s each on 16 vCPUs (AMD EPYC 9755, Intel Xeon).", "DD-r²SCAN relaxation and search for lower states of the perfect supercell, in the DFT code (256 atoms): 72 s on one H100.", "DD-r²SCAN relaxation and search for lower states, in the DFT code, 3 runs (256 atoms): 82 to 117 s each on one H100.", "r²SCAN relaxation and search for lower states, in the DFT code, 3 runs (256 atoms): 185 to 725 s each on 32 vCPUs (AMD EPYC)."]}